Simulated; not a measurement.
{"formula": "Mg2PdZn", "space_group": "Cmcm", "property": "Bader charges", "method": {"name": "r²SCAN, with Bader's analysis of the density", "program": "our DFT code", "known_error": "In our tests on over 100 crystals, our DFT code's and VASP's mean charges of an element differed by 0.01 e in the median, and by about 0.3 e at most, in perchlorates, where our DFT code's match a calculation with all the electrons."}, "notes": ["A Bader charge is not an oxidation state: in a salt it's usually smaller, and in an alloy it also counts how the atoms share the space.", "Our own script averages the atoms' charges, and gives any maximum of the density on a bond between two like atoms of a non-metal or metalloid to those atoms.", "Electrons between the atoms, as in an electride, count as an atom's unless the density has a maximum there."], "caution": "The crystal's structure or ground state is in some doubt; see the notes after the results.", "structure": {"cell": {"a": 8.066, "b": 6.798, "c": 4.97}, "sites": [["Mg", "8g", 0.1848, 0.3469, 0.25], ["Pd", "4c", 0, 0.6708, 0.25], ["Zn", "4a", 0, 0, 0]], "relaxed_in": "r²SCAN", "starting_structure": "a guess, made by putting other elements into another crystal's structure, and relaxing or resizing it with learned potentials"}, "values": {"mean_charges_e": {"Mg": 1.52, "Pd": -2.5, "Zn": -0.54}, "mean_basin_volumes_Å3": {"Mg": 6.6, "Pd": 34.2, "Zn": 20.6}}, "ground_state": {"method": "r²SCAN", "program": "our DFT code", "energy_above_hull_meV_per_atom": 0, "magnetic_order": "none"}, "notes_on_the_results": {"notes": ["The remaining notes are on the crystal's structure and ground state.", "Learned potentials relaxed some other structures of this formula and put them higher, and DFT didn't calculate them, so one may still be lower."]}, "run_times": {"this_property": ["Our DFT code, r²SCAN single point with Bader charges (8 atoms, 600 k-points): 30 s on 4 vCPUs (AMD EPYC)."]}}